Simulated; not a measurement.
{"formula": "Hf4InC3", "space_group": "P6_3/mmc", "property": "orbital make-up of the electronic states", "method": {"name": "r²SCAN, with Löwdin's projections of the states", "program": "our DFT code", "known_error": "In our tests on 61 crystals, our DFT code and VASP agreed within 0.05 eV on a centre and 1 point on a share nine times in ten, but another choice of orbitals often changes a share by 10 to 60% of itself, and typically moves a centre by 0.1 eV, or by 0.3 for an early metal's d and 0.7 for a metal's p."}, "notes": ["Our DFT code projects the states on free atoms' orbitals, made orthogonal by Löwdin's method, and our own script averages over energy, so counts and shares are approximate.", "A shell's centre is the mean energy of the middle 80% of its filled states, over all its element's atoms, and its marks are the means around their 10% and 90% points. Its count includes its share of the bonds, so a formally empty shell has one too.", "Energies are from the Fermi level, and states are counted down to −17 eV. A shell may have gaps between its marks, so its centre is a mean and needn't be a level. Weight in a distant band can pull a mark far out, and the centre too.", "Densities of states are of both spins, and are converged to about 5%, except beside narrow peaks and in dips. Those at the Fermi level are averaged over about 0.1 eV, so beside a steep edge they take in its tail.", "The rest of the states lies in shells that aren't named, such as most elements' outer s, or in no orbital, as between the atoms. Most metals' empty p shells aren't projected on, so their neighbours' counts and shares take in part of that weight.", "These states are calculated without spin–orbit coupling, which would split Hf 5d and In 5p."], "structure": {"cell": {"a": 3.31, "c": 25.389}, "sites": [["Hf", "4e", 0, 0, 0.152], ["Hf", "4f", "1/3", "2/3", 0.0505], ["In", "2c", "1/3", "2/3", 0.25], ["C", "2a", 0, 0, 0], ["C", "4f", "1/3", "2/3", 0.6076]], "relaxed_in": "r²SCAN", "starting_structure": "a guess, made by putting other elements into another crystal's structure, and relaxing or resizing it with learned potentials"}, "values": {"filled_shells": {"Hf 5d": {"electrons_per_atom": 2.8, "centre_eV": null, "lower_mark_eV": null, "upper_mark_eV": -0.9}, "In 5s": {"electrons_per_atom": 1.1, "centre_eV": -5.49, "lower_mark_eV": -8.1, "upper_mark_eV": -2.2}, "In 5p": {"electrons_per_atom": 2.3, "centre_eV": -2.62, "lower_mark_eV": null, "upper_mark_eV": -0.9}, "C 2p": {"electrons_per_atom": 3.3, "centre_eV": -3.42, "lower_mark_eV": -5.3, "upper_mark_eV": -2.0}}, "states_at_the_fermi_level_per_eV_per_atom": 0.19, "mean_states_per_eV_per_atom_in_ranges_from_the_fermi_level": {"−1.5 to 0 eV": 0.31, "−0.3 to 0 eV": 0.19, "0 to 0.3 eV": 0.18, "0 to 1.5 eV": 0.26}, "shares_at_the_fermi_level_percent": {"Hf 5d": 78, "In 5p": 9, "C 2p": 7, "In 5s": 2, "the rest": 4}, "states_at_the_fermi_level_per_eV_per_atom_of_its_element": {"Hf 5d": 0.29, "In 5s": 0.031, "In 5p": 0.14, "C 2p": 0.035}}, "ground_state": {"method": "r²SCAN", "program": "our DFT code", "energy_above_hull_meV_per_atom": 0, "magnetic_order": "none"}, "notes_on_the_results": {"notes": ["Part of Hf 5d lies far down, among the s bands, which pull its lower mark down to −9.5 eV, and can pull its centre too, which comes out at −3.55 eV, so neither is given as a value.", "Part of In 5p lies far down, among the s bands, which pull its lower mark down to −6.8 eV, so that isn't given as a value.", "Within 1.5 eV of the Fermi level the density of states, per eV and atom and averaged over about 0.1 eV, is highest (0.74) at −1.40 eV. It stays above half of that from −1.68 to −1.18 eV, which reaches beyond those 1.5 eV. Within 1.5 eV of the Fermi level it is lowest (0.18) at +0.15 eV."]}, "run_times": {"this_property": ["Our DFT code, r²SCAN single point with density of states (16 atoms, 432 k-points, 1,587-point k-mesh for the density of states): 59 s on 16 vCPUs (Intel Xeon)."]}}